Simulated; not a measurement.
{"series": "Diffusion of As along interfaces of Ir (fcc)", "what_changes": "the liner or cap", "about": "These values are gathered from the members' own records, and the series may have further members that aren't given here. A pair of members is compared in the methods that have both. The methods disagree on it if two put it in opposite orders, each by more than any stated margin, and it's otherwise too close to tell if one is within that margin. Signs are counted likewise. A percentage is null where the mean size is within the margin. Agreement between methods doesn't show that they're right.", "quantities": [{"quantity": "activation energy in the easiest direction, in eV", "methods_and_checks": ["r²SCAN forms and saddles in the DFT code, from a learned potential's search, with the other methods as single points on those structures, scaled to their own lattices. They're at 0 K, with one defect in a small periodic cell. Each activation energy counts from the lowest state in its own cell, so an interface that binds the mover can have a higher one than the crystal and still carry more. H, B, C, N and O were made to travel only as interstitials. Guests weren't tried inside the liner or cap. This sort missed its lab check, of activation energies along wires' interfaces. Differences between liners or caps were off by 0.39 eV, or 128% of their measured size. Real liners and caps are often amorphous, and ours are crystals."], "members": [{"member": "coincidence interface of Ir(111) with O-terminated α-quartz SiO2(0001)", "note": "For As as an interstitial, or on a site beside an interstitial Ir atom, at the interface: the host can rebuild around it into a structure that is 0.06 eV lower in r²SCAN, at the relaxations' settings. That was set aside, so its forms here are only metastable, and a route through rebuilt ones might have a lower top. For As as an interstitial, or on a site beside an interstitial Ir atom, at the interface: its highest hop along [-101] moves 7 atoms at once, by 9.6 Å in all, in a cell only 9.8 Å wide, so its barrier may depend on that width.", "r²SCAN": 2.05, "PBEsol": 2.28, "RPBE": 2.35}, {"member": "coincidence interface of Ir(111) with Ti-terminated TiN(111)", "note": "For As in place of Ir, with one Ir vacancy, at the interface: the host can rebuild around it into a structure that is 0.54 eV lower in r²SCAN, at the relaxations' settings. That was set aside, so its forms here are only metastable, and a route through rebuilt ones might have a lower top.", "r²SCAN": 3.37, "PBEsol": 3.86, "RPBE": 3.22}], "agreement": {"margin": 0.05, "all methods": {"on_each_member's_sign": {"agree": 2, "disagree": 0}, "on_each_pair's_order": {"agree": 1, "disagree": 0}}, "PBEsol against r²SCAN": {"on_each_member's_sign": {"agree": 2, "disagree": 0}, "on_each_pair's_order": {"agree": 1, "disagree": 0}, "mean_difference": 0.36, "mean_absolute_difference_as_percent_of_the_mean_size": 13.3, "mean_absolute_difference_in_changes_between_members_as_percent_of_their_mean_size": 19.7}, "RPBE against r²SCAN": {"on_each_member's_sign": {"agree": 2, "disagree": 0}, "on_each_pair's_order": {"agree": 1, "disagree": 0}, "mean_difference": 0.075, "mean_absolute_difference_as_percent_of_the_mean_size": 8.3, "mean_absolute_difference_in_changes_between_members_as_percent_of_their_mean_size": 34.1}}}, {"quantity": "segregation energy of the lowest state, in eV (negative where it's bound)", "methods_and_checks": ["r²SCAN forms and saddles in the DFT code, from a learned potential's search, with the other methods as single points on those structures, scaled to their own lattices. They're at 0 K, with one defect in a small periodic cell. Each activation energy counts from the lowest state in its own cell, so an interface that binds the mover can have a higher one than the crystal and still carry more. H, B, C, N and O were made to travel only as interstitials. Guests weren't tried inside the liner or cap. This sort missed its lab check, of activation energies along wires' interfaces. Differences between liners or caps were off by 0.39 eV, or 128% of their measured size. Real liners and caps are often amorphous, and ours are crystals."], "members": [{"member": "coincidence interface of Ir(111) with O-terminated α-quartz SiO2(0001)", "note": "For As as an interstitial, or on a site beside an interstitial Ir atom, at the interface: the host can rebuild around it into a structure that is 0.06 eV lower in r²SCAN, at the relaxations' settings. That was set aside, so its forms here are only metastable, and a route through rebuilt ones might have a lower top. For As as an interstitial, or on a site beside an interstitial Ir atom, at the interface: its highest hop along [-101] moves 7 atoms at once, by 9.6 Å in all, in a cell only 9.8 Å wide, so its barrier may depend on that width.", "r²SCAN": -2.57, "PBEsol": -2.46, "RPBE": -2.52}, {"member": "coincidence interface of Ir(111) with Ti-terminated TiN(111)", "note": "For As in place of Ir, with one Ir vacancy, at the interface: the host can rebuild around it into a structure that is 0.54 eV lower in r²SCAN, at the relaxations' settings. That was set aside, so its forms here are only metastable, and a route through rebuilt ones might have a lower top.", "r²SCAN": -0.66, "PBEsol": -0.69, "RPBE": -0.59}], "agreement": {"margin": 0.05, "all methods": {"on_each_member's_sign": {"agree": 2, "disagree": 0}, "on_each_pair's_order": {"agree": 1, "disagree": 0}}, "PBEsol against r²SCAN": {"on_each_member's_sign": {"agree": 2, "disagree": 0}, "on_each_pair's_order": {"agree": 1, "disagree": 0}, "mean_difference": 0.04, "mean_absolute_difference_as_percent_of_the_mean_size": 4.3, "mean_absolute_difference_in_changes_between_members_as_percent_of_their_mean_size": 7.3}, "RPBE against r²SCAN": {"on_each_member's_sign": {"agree": 2, "disagree": 0}, "on_each_pair's_order": {"agree": 1, "disagree": 0}, "mean_difference": 0.06, "mean_absolute_difference_as_percent_of_the_mean_size": 3.7, "mean_absolute_difference_in_changes_between_members_as_percent_of_their_mean_size": 1.0}}}, {"quantity": "activation energy in the easiest direction less the perfect crystal's, in eV", "methods_and_checks": ["r²SCAN forms and saddles in the DFT code, from a learned potential's search, with the other methods as single points on those structures, scaled to their own lattices. They're at 0 K, with one defect in a small periodic cell. Each activation energy counts from the lowest state in its own cell, so an interface that binds the mover can have a higher one than the crystal and still carry more. H, B, C, N and O were made to travel only as interstitials. Guests weren't tried inside the liner or cap. This sort missed its lab check, of activation energies along wires' interfaces. Differences between liners or caps were off by 0.39 eV, or 128% of their measured size. Real liners and caps are often amorphous, and ours are crystals."], "members": [{"member": "coincidence interface of Ir(111) with O-terminated α-quartz SiO2(0001)", "note": "For As as an interstitial, or on a site beside an interstitial Ir atom, at the interface: the host can rebuild around it into a structure that is 0.06 eV lower in r²SCAN, at the relaxations' settings. That was set aside, so its forms here are only metastable, and a route through rebuilt ones might have a lower top. For As as an interstitial, or on a site beside an interstitial Ir atom, at the interface: its highest hop along [-101] moves 7 atoms at once, by 9.6 Å in all, in a cell only 9.8 Å wide, so its barrier may depend on that width.", "r²SCAN": -0.93, "PBEsol": -1.15, "RPBE": -0.53}, {"member": "coincidence interface of Ir(111) with Ti-terminated TiN(111)", "note": "For As in place of Ir, with one Ir vacancy, at the interface: the host can rebuild around it into a structure that is 0.54 eV lower in r²SCAN, at the relaxations' settings. That was set aside, so its forms here are only metastable, and a route through rebuilt ones might have a lower top.", "r²SCAN": 0.39, "PBEsol": 0.43, "RPBE": 0.34}], "agreement": {"margin": 0.05, "all methods": {"on_each_member's_sign": {"agree": 2, "disagree": 0}, "on_each_pair's_order": {"agree": 1, "disagree": 0}}, "PBEsol against r²SCAN": {"on_each_member's_sign": {"agree": 2, "disagree": 0}, "on_each_pair's_order": {"agree": 1, "disagree": 0}, "mean_difference": -0.09, "mean_absolute_difference_as_percent_of_the_mean_size": 19.7, "mean_absolute_difference_in_changes_between_members_as_percent_of_their_mean_size": 19.7}, "RPBE against r²SCAN": {"on_each_member's_sign": {"agree": 2, "disagree": 0}, "on_each_pair's_order": {"agree": 1, "disagree": 0}, "mean_difference": 0.175, "mean_absolute_difference_as_percent_of_the_mean_size": 34.1, "mean_absolute_difference_in_changes_between_members_as_percent_of_their_mean_size": 34.1}}}, {"quantity": "activation energy of that mover's dilute flux in the easiest direction less the perfect crystal's, in eV (with the segregation energy counted)", "methods_and_checks": ["r²SCAN forms and saddles in the DFT code, from a learned potential's search, with the other methods as single points on those structures, scaled to their own lattices. They're at 0 K, with one defect in a small periodic cell. Each activation energy counts from the lowest state in its own cell, so an interface that binds the mover can have a higher one than the crystal and still carry more. H, B, C, N and O were made to travel only as interstitials. Guests weren't tried inside the liner or cap. This sort missed its lab check, of activation energies along wires' interfaces. Differences between liners or caps were off by 0.39 eV, or 128% of their measured size. Real liners and caps are often amorphous, and ours are crystals."], "members": [{"member": "coincidence interface of Ir(111) with O-terminated α-quartz SiO2(0001)", "note": "For As as an interstitial, or on a site beside an interstitial Ir atom, at the interface: the host can rebuild around it into a structure that is 0.06 eV lower in r²SCAN, at the relaxations' settings. That was set aside, so its forms here are only metastable, and a route through rebuilt ones might have a lower top. For As as an interstitial, or on a site beside an interstitial Ir atom, at the interface: its highest hop along [-101] moves 7 atoms at once, by 9.6 Å in all, in a cell only 9.8 Å wide, so its barrier may depend on that width.", "r²SCAN": -3.5, "PBEsol": -3.61, "RPBE": -3.05}, {"member": "coincidence interface of Ir(111) with Ti-terminated TiN(111)", "note": "For As in place of Ir, with one Ir vacancy, at the interface: the host can rebuild around it into a structure that is 0.54 eV lower in r²SCAN, at the relaxations' settings. That was set aside, so its forms here are only metastable, and a route through rebuilt ones might have a lower top.", "r²SCAN": -0.27, "PBEsol": -0.26, "RPBE": -0.26}], "agreement": {"margin": 0.05, "all methods": {"on_each_member's_sign": {"agree": 2, "disagree": 0}, "on_each_pair's_order": {"agree": 1, "disagree": 0}}, "PBEsol against r²SCAN": {"on_each_member's_sign": {"agree": 2, "disagree": 0}, "on_each_pair's_order": {"agree": 1, "disagree": 0}, "mean_difference": -0.05, "mean_absolute_difference_as_percent_of_the_mean_size": 3.2, "mean_absolute_difference_in_changes_between_members_as_percent_of_their_mean_size": 3.7}, "RPBE against r²SCAN": {"on_each_member's_sign": {"agree": 2, "disagree": 0}, "on_each_pair's_order": {"agree": 1, "disagree": 0}, "mean_difference": 0.23, "mean_absolute_difference_as_percent_of_the_mean_size": 12.2, "mean_absolute_difference_in_changes_between_members_as_percent_of_their_mean_size": 13.6}}}]}